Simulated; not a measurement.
{"title": "Electromigration barriers: the Rh interstitial in RhAl", "crystal": {"formula": "RhAl", "structure": "CsCl type", "space group": "Pm-3m (221)", "r²SCAN conventional cell's edges in Å, and its angles": [2.978, 2.978, 2.978, 90.0, 90.0, 90.0]}, "method": "Plane-wave PAW DFT in our DFT code, in a periodic cell of 108 sites, at the perfect crystal's lattice at 0 K, with no spin–orbit coupling or zero-point energy. The learned potential PET-MAD proposed the starting structures, and gives none of the values. Structures and vibrations are r²SCAN's, without spin, with 0.25 eV of Gaussian smearing and k-points about 0.25 Å⁻¹ apart. Energies are single points on an interpolated mesh that is three times as fine, extrapolated from 0.15 eV of smearing to none, each with a search for lower electronic and magnetic states at 0.35 Å⁻¹. PBEsol and RPBE take those structures, scaled to their own volumes of the crystal. The smooth cutoff's middle is 450 eV in r²SCAN and 360 eV in the others. Each energy is corrected to zero pressure, by r²SCAN's stress and bulk modulus.", "lab_check": "This method missed its lab check. The main method differed from the measured values of 12 energies of vacancies' formation and migration by 12% on average; 5 elements' activation energies of self-diffusion by 3% on average; 5 elements' diffusion coefficients at high temperatures by a factor of 6.9 on average (all too low); 7 tracers' activation energies in compounds by 27% on average (5 too high); and 4 tracers' diffusion coefficients in compounds by a factor of 110 on average (all too low). Those are in Al, Co, Cu, Mo, MoSi2, Ni2Si, Ni3Al, NiAl, TiAl and W, and we found no firm value for Ru, Rh or Ir. Only the compounds' tracers were outside our limits. Compounds were taken as exactly stoichiometric, though a slight excess of one element can move their energies by more than these misses.", "our_tests": "In r²SCAN, in five or six crystals of high symmetry, cells of over twice the size moved 24 single defects' formation energies by 2% on average (0.13 eV at most), and 10 vacancies' barriers by 2% (0.08 eV). One of those cells' 9 searches for an interstitial missed its lowest form, by 0.2 eV. Denser k-points moved such energies by under 1% on average, and prefactors by up to threefold. A second search, on another potential, repeated 20 of 20 defects' barriers, and VASP's single points differed on 13 by under 1% on average (0.04 eV at most). A search can still miss a lower form or route. ", "about": "As this defect travels it carries 1 Rh atom with it. A migration barrier is the highest saddle of the lowest route found on which the defect advances without end, over the lowest form that has the same atoms, which needn't lie on that route. How much it carries depends on its number too, so the activation energy adds its formation energy, with atoms taken from or given to the bulk. That is an effective energy at 300 °C, with the chemical potentials that the bulk's single defects set at the exact composition. Rates are from classical harmonic transition-state theory, with the forms in equilibrium with each other, and are poor for barriers under about 0.15 eV. All methods use r²SCAN's vibrations of all the free atoms, in which any mode under 1.0 THz counts as that, but for a saddle's unstable one. Diffusion is that of a walk on the listed hops. A hop with no prefactor of its own takes that of r²SCAN's limiting one, and a form with no vibrations of its own takes the entropy of r²SCAN's lowest. The walk's count of parallel paths can be threefold off. The temperatures stand for a working chip, an accelerated test and the hottest step in making its wiring, at zero pressure. The current's force isn't calculated here. Lengths are in Å, volumes in Å³, charges in e and moments in μB. Bader charges are rough, and are left out where the program found their basins unstable.", "search": {"about": "The potential tried the extra atom's hops, alone and in exchange with a neighbour. The defect could have at most two further misplaced atoms or empty sites, within about 5 Å. It sought no saddle over 7 eV. r²SCAN screened the likely hops by single points, and refined the lowest routes by climbing-image elastic bands.", "on the potential": {"forms": 3, "elastic bands": 219}, "in r²SCAN": {"single points": 8, "relaxations": 1, "elastic bands": 1}}, "effective formation energy of its lowest form, eV": {"r²SCAN": 7.44, "PBEsol": 7.17, "RPBE": 6.63, "spread": "0.81 eV, or 11% of their mean size"}, "supercell": [[8.9356, 8.9356, 0.0], [8.9356, 0.0, 8.9356], [8.9356, -8.9356, 0.0]], "perfect crystal, in r²SCAN": {"Al": {"mean Bader charge": 2.15, "mean Bader volume": 4.8}, "Rh": {"mean Bader charge": -2.15, "mean Bader volume": 21.7}}, "forms, with energies over each method's lowest": [{"form": 1, "energy, eV": {"r²SCAN": 0.0, "PBEsol": 0.0, "RPBE": 0.0}, "in r²SCAN": {"parts": [{"part": "Rh interstitial", "neighbours": {"Al": "2 at 2.21, 4 at 2.75", "Rh": "1 at 2.23, 2 at 2.53"}, "Bader charge": -1.73, "Bader volume": 18.8}], "dumbbell": "Rh and Rh share Rh's site, 2.23 Å apart along about ⟨101⟩.", "other atoms far off any site, with that distance": [["Rh", 1.12]], "structure": {"elements, in order": "Al54Rh55", "positions": [[4.5063, -1.4964, 1.4955], [4.5064, 1.4965, 1.4955], [13.4036, -7.4767, 4.4678], [13.4098, -4.4559, 1.4909], [7.4516, -4.4762, 1.4841], [7.4545, -1.4903, 1.4811], [7.4403, -1.4964, 4.4292], [7.4546, 1.4903, 1.4811], [7.4403, 1.4964, 4.4292], [16.2126, -7.1037, 7.2769], [7.4516, 4.4761, 1.4841], [16.3804, -4.4559, 4.4614], [16.4141, -1.4387, 1.4572], [10.4208, -4.4218, 1.4851], [10.4266, -4.4559, 4.4742], [10.4153, -1.4802, 1.4797], [10.4316, -1.4864, 4.4425], [10.3929, -1.4387, 7.4783], [10.4153, 1.4801, 1.4796], [10.4316, 1.4864, 4.4425], [10.3928, 1.4387, 7.4782], [10.4207, 4.4219, 1.485], [10.4266, 4.4559, 4.4741], [19.3554, -4.4761, 7.4515], [10.5944, 7.104, 1.6585], [19.3668, -1.4964, 4.5063], [13.4036, -4.3759, 4.4678], [13.3971, -4.4559, 7.4447], [13.3782, -1.4864, 1.496], [13.4035, -1.47, 4.4678], [13.4288, -1.4863, 7.4397], [13.3782, 1.4864, 1.4959], [13.4035, 1.4699, 4.4678], [13.4288, 1.4864, 7.4397], [13.4098, 4.4559, 1.4909], [13.4034, 4.3759, 4.4677], [13.3971, 4.4559, 7.4447], [13.4035, 7.4767, 4.4678], [22.3006, -1.4965, 7.4402], [16.3862, -4.4218, 7.4505], [16.3755, -1.4863, 4.4931], [16.3917, -1.4801, 7.456], [16.414, 1.4387, 1.4572], [16.3754, 1.4863, 4.4931], [16.3917, 1.4801, 7.4559], [16.3804, 4.4559, 4.4614], [16.3862, 4.4217, 7.4505], [16.2123, 7.1035, 7.2768], [19.3524, -1.4903, 7.4545], [19.3668, 1.4964, 4.5064], [19.3524, 1.4903, 7.4545], [19.3554, 4.4761, 7.4514], [22.3007, 1.4964, 7.4402], [10.5946, -7.1037, 1.659], [-0.7891, -0.0002, -0.7892], [3.0117, -3.0019, -0.0127], [3.1844, 0.0001, -0.0283], [2.9558, 0.0, 2.9557], [3.0118, 3.0019, -0.0127], [5.9239, -5.9337, 0.0127], [5.9665, -2.9778, 0.001], [5.9681, -2.9934, 2.9675], [6.0211, 0.0, 0.0009], [5.9613, 0.0, 2.9743], [5.9801, 0.0, 5.9799], [5.9666, 2.9777, 0.001], [5.9682, 2.9934, 2.9675], [5.9238, 5.9336, 0.0127], [8.9358, -5.9423, 0.0001], [8.923, -5.9337, 3.0118], [8.9356, -2.9697, 0.0], [8.9346, -2.9778, 2.969], [8.9483, -3.002, 5.9237], [8.9357, 0.0, 0.0], [8.9348, 0.0, 2.9144], [8.964, 0.0, 5.751], [8.9356, 2.9697, -0.0001], [8.9346, 2.9778, 2.969], [8.9484, 3.0019, 5.9238], [8.9356, 5.9424, -0.0001], [8.923, 5.9338, 3.0116], [11.9941, -5.8767, 3.0584], [11.9032, -5.9422, 5.9681], [11.9047, -2.9778, -0.0011], [11.9091, -2.9538, 2.9734], [11.906, -2.956, 5.9653], [11.8501, 0.0, -0.0009], [11.9125, 0.0, 2.9768], [11.9126, 0.0, 5.9588], [11.9047, 2.9778, -0.0011], [11.909, 2.9538, 2.9733], [11.9059, 2.956, 5.9653], [11.9939, 5.8769, 3.0582], [11.9032, 5.9422, 5.968], [14.813, -5.8768, 5.8772], [14.9011, -2.956, 2.9702], [14.8979, -2.9538, 5.9622], [14.6867, -0.0001, 0.0284], [14.8945, 0.0, 2.9769], [14.8946, 0.0, 5.9589], [14.901, 2.956, 2.9703], [14.8979, 2.9538, 5.9622], [14.8129, 5.8767, 5.8772], [17.8723, -2.9778, 5.9665], [17.8431, 0.0001, 3.1844], [17.8722, 0.0, 6.0211], [17.8724, 2.9777, 5.9665], [20.8457, 0.0, 5.9613], [9.7245, -8.9352, 0.7889]]}}}], "hops, with energies likewise": [{"hop": 1, "from form": 1, "to form": 1, "moves": ["Rh goes 1.4 Å along about ⟨100⟩"], "saddle, eV": {"r²SCAN": 0.43, "PBEsol": 0.42, "RPBE": 0.37}, "r²SCAN Vineyard prefactor from form 1, THz": 0.95}], "directions": {"in any direction": {"the hops in one period of r²SCAN's route, each in some orientation and sense": [1, 1], "limiting hop": {"r²SCAN": 1, "PBEsol": 1, "RPBE": 1}, "migration barrier, eV": {"r²SCAN": 0.43, "PBEsol": 0.42, "RPBE": 0.37, "spread": "0.05 eV, or 13% of their mean size"}, "activation energy, with its formation, eV": {"r²SCAN": 7.86, "PBEsol": 7.59, "RPBE": 7.0, "spread": "0.86 eV, or 12% of their mean size"}, "r²SCAN migration volume": 1.0, "rates": {"r²SCAN unstable mode, i THz": 2.0, "r²SCAN Vineyard prefactor from form 1, in the fixed cell, THz": 0.95, "prefactor with thermal expansion, as used, THz": 1.5, "log10 of the passages over one such saddle each way, per second, over the number of defects in the lowest form": {"100 °C": {"r²SCAN": 6.4, "PBEsol": 6.5, "RPBE": 7.1, "spread": 0.7}, "300 °C": {"r²SCAN": 8.4, "PBEsol": 8.5, "RPBE": 8.9, "spread": 0.5}, "400 °C": {"r²SCAN": 9.0, "PBEsol": 9.0, "RPBE": 9.4, "spread": 0.4}}}, "log10 of the defect's own diffusion coefficient at 300 °C, in cm²/s": {"r²SCAN": -6.8, "PBEsol": -6.8, "RPBE": -6.3}, "limiting saddle, in r²SCAN": {"moving atoms": [{"element": "Rh", "off the straight line": 0.02, "neighbours": {"Al": "2 at 2.16, 2 at 2.68", "Rh": "2 at 2.29, 2 at 2.75"}, "Bader charge": -1.5, "Bader volume": 18.0}], "structure": {"elements, in order": "Al54Rh55", "positions": [[4.4517, -1.4471, 1.4729], [4.4518, 1.4471, 1.4728], [13.3946, -7.46, 4.4679], [13.407, -4.4652, 1.4773], [7.4428, -4.4652, 1.4773], [7.4599, -1.4827, 1.4781], [7.4325, -1.4827, 4.4392], [7.46, 1.4827, 1.4781], [7.4324, 1.4828, 4.4392], [16.2567, -7.33, 7.3387], [7.4428, 4.4653, 1.4773], [16.3654, -4.5199, 4.4735], [16.3982, -1.447, 1.4729], [10.4249, -4.401, 1.4792], [10.4249, -4.4358, 4.48], [10.4249, -1.4792, 1.4818], [10.4249, -1.4668, 4.456], [10.4249, -1.4372, 7.4368], [10.4249, 1.4792, 1.4818], [10.4249, 1.4669, 4.4561], [10.4249, 1.4369, 7.4371], [10.4249, 4.4009, 1.4792], [10.4249, 4.4357, 4.4801], [19.3605, -4.4921, 7.4564], [10.4248, 7.012, 1.7556], [19.3605, -1.5103, 4.527], [13.4199, -4.4159, 4.4733], [13.3999, -4.4624, 7.4553], [13.3898, -1.4827, 1.4781], [13.4173, -1.4827, 4.4392], [13.5286, -1.6056, 7.3386], [13.3898, 1.4827, 1.4781], [13.4174, 1.4827, 4.4392], [13.5286, 1.6057, 7.3386], [13.407, 4.4652, 1.4773], [13.42, 4.4158, 4.4734], [13.4, 4.4626, 7.4553], [13.3946, 7.46, 4.4679], [22.2996, -1.4919, 7.4447], [16.3855, -4.4731, 7.4553], [16.3908, -1.4756, 4.4679], [16.4214, -1.492, 7.4447], [16.398, 1.447, 1.4728], [16.3909, 1.4756, 4.4679], [16.4214, 1.492, 7.4447], [16.3655, 4.5198, 4.4733], [16.3855, 4.4732, 7.4553], [16.2568, 7.33, 7.3386], [19.3605, -1.4968, 7.4557], [19.3606, 1.5103, 4.5268], [19.3605, 1.4968, 7.4556], [19.3605, 4.4922, 7.4564], [22.2996, 1.492, 7.4447], [10.4249, -7.0126, 1.7549], [-0.5025, 0.0, -0.3669], [2.9953, -2.9734, -0.0054], [3.4811, 0.0, -0.367], [2.9546, -0.0001, 3.0916], [2.9953, 2.9736, -0.0056], [5.9359, -5.9512, -0.0002], [5.9781, -2.9843, -0.0001], [5.9594, -2.9733, 2.9626], [6.1285, 0.0, -0.0261], [5.9486, 0.0, 2.9623], [5.9279, 0.0, 5.9331], [5.9782, 2.9845, -0.0002], [5.9593, 2.9733, 2.9627], [5.936, 5.9513, -0.0001], [8.9188, -5.9622, -0.0056], [8.8641, -5.8765, 3.052], [8.9408, -2.9817, -0.0025], [8.9361, -2.9557, 2.9729], [8.9345, -2.968, 5.9483], [8.9814, 0.0, -0.0008], [8.9318, 0.0, 2.9474], [8.9041, 0.0, 5.8581], [8.9408, 2.9817, -0.0026], [8.9361, 2.9557, 2.9729], [8.9345, 2.968, 5.9484], [8.9188, 5.9623, -0.0055], [8.8639, 5.8763, 3.0522], [11.9857, -5.8765, 3.052], [11.9091, -5.9359, 5.9709], [11.909, -2.9816, -0.0025], [11.9137, -2.9558, 2.9729], [11.9152, -2.968, 5.9483], [11.8683, 0.0, -0.0008], [11.918, 0.0, 2.9474], [11.9456, 0.0, 5.8581], [11.909, 2.9817, -0.0026], [11.9137, 2.9557, 2.9729], [11.9152, 2.968, 5.9484], [11.9859, 5.8763, 3.0522], [11.9091, 5.936, 5.971], [14.8484, -5.9371, 5.9277], [14.8904, -2.9733, 2.9627], [14.9369, -2.9985, 5.9277], [14.7212, 0.0, -0.0261], [14.9012, 0.0, 2.9623], [14.9218, 0.0, 5.9332], [14.8905, 2.9733, 2.9627], [14.937, 2.9985, 5.9277], [14.8485, 5.9372, 5.9277], [17.8763, -2.9997, 5.971], [17.8952, 0.0, 3.0916], [17.8795, 0.0, 5.9925], [17.8764, 2.9997, 5.971], [20.8415, 0.0, 5.9925], [10.425, -8.9364, 0.7656]]}}}}, "for reference, copper's vacancy, calculated alike": {"migration barrier, eV": {"r²SCAN": 0.81, "PBEsol": 0.82, "RPBE": 0.69}, "activation energy, with its formation, eV": {"r²SCAN": 1.96, "PBEsol": 2.07, "RPBE": 1.68}}, "doubts": ["Some of these results are doubtful; see the notes after them."], "notes_on_the_results": {"doubts": ["In crystals of this type an interstitial's barrier can depend strongly on the cell's size and shape."]}, "run_times": ["r²SCAN relaxation of the crystal, and its stresses in each functional, in our DFT code (2 atoms): 15 s on 16 vCPUs (AMD EPYC).", "r²SCAN relaxation in our DFT code (108 atoms): 12 s on 16 vCPUs (AMD EPYC).", "r²SCAN single point, with a search for lower electronic states, in our DFT code, 3 runs (108 to 109 atoms): 17 to 22 s each on one H200.", "PBEsol single point, with a search for lower electronic states, in our DFT code, 3 runs (108 to 109 atoms): 13 to 19 s each on one H200.", "RPBE single point, with a search for lower electronic states, in our DFT code, 2 runs (108 to 109 atoms): 12 to 13 s each on one H200.", "r²SCAN vibrations in our DFT code, 4 runs (108 to 109 atoms): 10 to 161 s each on one H200.", "search for forms and paths on a learned potential (109 atoms): 2,359 s on 16 vCPUs (Intel Xeon).", "r²SCAN single points on proposed structures in our DFT code, 2 runs (109 atoms): 70 to 171 s each on 16 vCPUs (AMD EPYC).", "r²SCAN relaxation in our DFT code (109 atoms): 12 s on one H200.", "r²SCAN climbing-image elastic band in our DFT code (109 atoms): 22 s on one H200.", "RPBE single point, with a search for lower electronic states, in our DFT code (109 atoms): 16 s on one H100."]}